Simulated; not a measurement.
{"material": "P6₃/mmc WS₂(0001) on Pnma YCrO₃(110)", "family": "junctions of semiconductors and insulators", "design": {"substrate": "YCrO3", "film": "WS2", "fit": 1}, "method": "One abrupt interface between two stoichiometric slabs in vacuum, at 0 K, with the film strained to the substrate. Indices are on the axes of each space group's standard setting. Each crystal was relaxed beforehand in r²SCAN+rVV10 in VASP. The learned potential PET-MAD ranked its faces and endings, and with D3 chose the arrangement, and but for magnetic metals and some other magnets set the film's thinning and inner displacements and each slab's far face, which DFT holds as they are. r²SCAN+rVV10 in our DFT code (PAW, 480 eV, dipole correction) relaxed up to 6 Å on each side of the interface, and the same atoms of each slab alone, for up to three pairs of endings. The values are those of the pair with the highest work of separation less the cost of its two cuts, which is the potential's less what the bare slabs gain in DFT. Band edges are those of the unstrained bulk crystals in HSE06, plus any spin–orbit shift from r²SCAN in VASP, lined up by the atoms' potentials in each slab's middle, and followed to the interface along any field there.", "check_against_measurements": {"summary": "The valence offsets were compared with published measurements on 103 pairs, whatever face was measured, and the conduction offsets on 40, many of them derived from measured gaps. They were 0.91 and 0.93 eV off (root mean square). Half of the valence offsets were within 0.38 eV, but 19 missed by over 1 eV, and the worst by 3.9 eV. Sorted afterwards, those with a face that is said to be made neutral by a partly filled plane, or with a warning of a field, did no better than predicting no change, and those with a gap of over 6 eV were about 1.2 eV off. The work and the dipole are unchecked. About a fifth of the library was added after this comparison: most of its magnets, ordered alloys and semimetals, every crystal of over 24 atoms, and those with Pr, Nd or a noble gas.", "properties": {"valence offset": {"bar": "missed, with a mean error in a change of 0.92 eV, against a bar of 0.35 and 1.76 for predicting no change", "least_change_taken_as_resolved": "0.95 eV"}, "conduction offset": {"bar": "missed, with a mean error in a change of 0.70 eV, against a bar of 0.35 and 1.42 for predicting no change", "least_change_taken_as_resolved": "0.95 eV"}}}, "warnings": ["HSE06 can miss a magnet's gap by over 1 eV. It makes those of iron(III)'s and chromium(III)'s oxides too wide, and those of manganese(II)'s compounds too narrow.", "Nothing tests how far the two crystals would react in time, or whether this interface could be grown. Other faces, endings or oxygen contents can give very different values."], "caution": "Some of these results are doubtful; see the notes after them.", "substrate": {"formula": "YCrO3", "space_group": "Pnma", "lattice_lengths_A": [5.527, 7.524, 5.227], "face": "(110)", "cells_in_the_ending": 1, "outer_planes_before_relaxing": "O₂, YO at 0.5 Å, Cr₂ at 1.3 Å, YO at 2.0 Å (the cut goes through a plane of YO₃, and leaves it partly filled, with O₂)", "on_the_relaxed_bare_face": "each element's outermost atom lies at a depth of 0.0 Å for O, 0.5 Å for Y and 1.2 Å for Cr", "space_group_note": "The group is that without the spins. The cell was relaxed in a magnetic order of lower symmetry.", "hse06_gap_eV": 4.43, "r2scan_rvv10_gap_without_spin_orbit_coupling_eV": 2.53, "spin_orbit_coupling_included": false, "bare_ionisation_energy_eV": 6.74, "bare_electron_affinity_eV": 2.31}, "film": {"formula": "WS2", "space_group": "P6_3/mmc", "lattice_lengths_A": [3.167, 3.167, 12.419], "face": "(0001)", "cells_in_the_ending": 1, "outer_planes_before_relaxing": "S, W at 1.6 Å", "on_the_relaxed_bare_face": "each element's outermost atom lies at a depth of 0.0 Å for S and 1.6 Å for W", "note": "The lattice lengths are the unstrained crystal's, and the bare levels the strained film's.", "hse06_gap_eV": 1.5, "r2scan_rvv10_gap_without_spin_orbit_coupling_eV": 1.11, "spin_orbit_coupling_included": true, "bare_ionisation_energy_eV": 5.26, "bare_electron_affinity_eV": 3.76}, "fit": "6 cells of WS₂(0001) on 1 of YCrO₃(110), with [1-100] along [001], in 48.8 Å² and 162 atoms; the film is strained by −1.8% and −4.7% in the plane and +2.2% along its normal", "values": {"valence_offset_eV": 1.41, "conduction_offset_eV": -1.52, "work_of_separation_J_per_m2": 0.43, "shortest_distance_across_A": 2.86, "interface_dipole_eV": -0.07, "alignment": "straddling (type I), with the lower conduction edge in WS₂ and the higher valence edge in WS₂"}, "standard_errors": {"valence_offset_eV": 0.48, "conduction_offset_eV": 0.48, "interface_dipole_eV": 0.31, "shortest_distance_across_A": 0.08}, "definitions": {"valence_offset_eV": "The film's valence edge less the substrate's.", "conduction_offset_eV": "The film's conduction edge less the substrate's.", "work_of_separation_J_per_m2": "The energy to part the interface into two relaxed slabs, with the film still strained.", "shortest_distance_across_A": "The shortest distance between an atom of the substrate and one of the film.", "interface_dipole_eV": "How far joining raises the film's levels against the substrate's, from where a common vacuum level puts them.", "standard_errors": "Rough allowances for tied endings, a field in a slab, charge in r²SCAN's bands or a semimetal's gap on the k-mesh. They aren't statistical, and leave out the method's own error."}, "search": ["the learned potential PET-MAD, with D3's dispersion, relaxed 32 placings of 2 pairs of endings, and has a work of separation of 0.41 J/m² for this one", "YCrO₃ ends, before relaxing and in one cell of its face, in O₂, YO at 0.5 Å, Cr₂ at 1.3 Å, YO at 2.0 Å (the cut goes through a plane of YO₃, and leaves it partly filled, with O₂)", "WS₂ ends, before relaxing and in one cell of its face, in S, W at 1.6 Å", "the potential has no spin, and was given Ga in place of Cr"], "other_endings": ["in the same DFT with YCrO₃ ending in Y, O₂ at 0.4 Å, O at 0.8 Å, Cr₂ at 1.4 Å (the cut goes through a plane of YO₄, and leaves it partly filled, with O₂), which ranks 0.02 J/m² behind: valence offset +0.44 eV, conduction offset −2.49 eV, dipole +0.56 eV and work of separation 0.42 J/m², with a bare ionisation energy of 5.14 eV for YCrO₃ and S–Y nearest across (its joined cell's furthest atom, of W, moved 1.67 Å; less sure, for a field in a slab, states deep in a bare slab's gap, a rearranged joined cell and a rearranged bare slab)", "another pair of endings ties with the first, in this ranking or in the potential's alone, so its values could have come first"], "bonding": "shortest distance across 2.86 Å (S–O, the film's atom first); contacts within 1.17 times their covalent radii and 0.7 Å of both atoms' shortest: S–Y 6.1 per nm² at 3.17–3.35 Å", "magnetism": ["bulk YCrO₃ is antiferromagnetic, with 2.8 µB on Cr, which came lowest from 4 collinear starts in VASP's r²SCAN before it was relaxed, by 7 meV for each magnetic atom; longer and non-collinear orders weren't tried, and the real crystal's may differ", "in our DFT code's spheres, which differ from VASP's, its magnetic atoms nearest the interface have 2.1 to 2.2 µB on Cr, against 2.2 µB on Cr at the bare face; inside the slab they have 2.3 µB on Cr", "YCrO₃'s cells are counted as magnetic ones, and its slab's moments needn't cancel", "YCrO₃'s edges leave out spin–orbit coupling", "with spins started as in the bulk, the joined cell has 6.0 µB, and its parts 6.0"], "moments_of_the_structures_atoms_bohr_magnetons": [0.04, 0.04, 0.01, 0.05, 2.1, 2.14, 0.04, 0.0, 0.0, -0.01, -0.01, 0.01, 0.0, 0.01, -2.28, -2.29, -0.0, -0.0, -0.01, -0.0, -0.01, 0.0, 0.0, 0.01, 2.32, 2.34, 0.0, 0.0, 0.0, 0.0, 0.0, -0.0, 0.0, -0.0, -2.33, -2.33, -0.0, -0.0, 0.0, 0.0, -0.0, -0.0, -0.0, 0.0, 2.33, 2.33, 0.0, 0.0, -0.0, -0.0, 0.0, -0.0, -0.0, -0.0, -2.33, -2.33, 0.0, 0.0, -0.0, -0.0, -0.0, 0.0, -0.0, -0.0, 2.33, 2.33, 0.01, 0.0, 0.0, -0.0, -0.0, -0.0, -0.0, -0.0, -2.28, -2.3, 0.01, 0.0, 0.0, -0.01, -0.0, 0.0, 0.0, 0.02, 2.17, 2.14, 0.04, 0.01, 0.03, 0.03, -0.0, -0.0, 0.0, 0.0, 0.0, 0.0, 0.0, 0.0, 0.0, 0.0, 0.0, 0.0, -0.0, 0.0, 0.0, 0.0, 0.0, 0.0, 0.0, 0.0, 0.0, 0.0, 0.0, 0.0, -0.0, -0.0, -0.0, 0.0, 0.0, 0.0, 0.0, 0.0, 0.0, 0.0, 0.0, 0.0, -0.0, 0.0, -0.0, -0.0, 0.0, 0.0, 0.0, 0.0, 0.0, 0.0, 0.0, 0.0, 0.0, -0.0, 0.0, 0.0, 0.0, 0.0, 0.0, 0.0, 0.0, 0.0, 0.0, 0.0, -0.0, 0.0, 0.0, 0.0, 0.0, 0.0, 0.0, 0.0, 0.0, 0.0, 0.0, 0.0], "structure": {"cell_A": [[5.227, 0.0, 0.0], [0.0, 9.336, 0.0], [0.0, 0.0, 60.48]], "symbols": "O O Y O Cr Cr O Y O O O O Y O Cr Cr O Y O O O O Y O Cr Cr O Y O O O O Y O Cr Cr O Y O O O O Y O Cr Cr O Y O O O O Y O Cr Cr O Y O O O O Y O Cr Cr O Y O O O O Y O Cr Cr O Y O O O O Y O Cr Cr O Y O O S W S S W S S W S S W S S W S S W S S W S S W S S W S S W S S W S S W S S W S S W S S W S S W S S W S S W S S W S S W S S W S S W S S W S S W S", "substrate_atoms": 90, "positions_from_the_learned_potential_A": [[2.08, 7.22, 7.92], [4.45, 8.88, 8.32], [0.06, 6.87, 8.38], [4.15, 4.81, 8.45], [0.11, 3.84, 9.39], [2.82, 8.34, 9.12], [1.43, 2.61, 9.59], [0.03, 0.77, 9.96], [0.78, 5.46, 10.14], [3.72, 7.09, 10.34], [1.07, 8.14, 10.33], [3.08, 0.52, 10.38], [2.9, 5.06, 10.42], [4.17, 3.05, 10.7], [2.53, 2.13, 11.31], [0.09, 6.8, 11.42], [0.97, 1.17, 12.02], [2.53, 8.55, 12.19], [2.04, 3.78, 12.23], [4.24, 5.43, 12.45], [1.61, 6.51, 12.59], [4.68, 8.2, 12.66], [5.11, 3.38, 12.8], [3.6, 1.46, 12.95], [0.0, 0.48, 13.6], [2.61, 5.15, 13.6], [1.61, 8.84, 14.24], [0.1, 6.89, 14.41], [0.56, 2.11, 14.56], [3.62, 3.83, 14.7], [1.01, 4.83, 14.73], [3.17, 6.55, 14.87], [2.71, 1.77, 15.02], [4.22, 9.16, 15.19], [2.61, 8.18, 15.83], [0.0, 3.51, 15.83], [1.01, 7.2, 16.47], [2.52, 5.25, 16.64], [2.06, 0.48, 16.78], [4.22, 2.2, 16.93], [1.61, 3.19, 16.95], [4.67, 4.91, 17.1], [5.13, 0.14, 17.25], [3.62, 7.52, 17.41], [0.0, 6.54, 18.06], [2.61, 1.88, 18.06], [1.61, 5.57, 18.7], [0.1, 3.62, 18.87], [0.56, 8.18, 19.01], [3.62, 0.56, 19.16], [1.01, 1.56, 19.18], [3.17, 3.28, 19.33], [2.71, 7.84, 19.47], [4.22, 5.89, 19.64], [2.61, 4.91, 20.28], [0.0, 0.24, 20.28], [1.01, 3.93, 20.93], [2.52, 1.98, 21.09], [2.06, 6.54, 21.24], [4.22, 8.26, 21.39], [1.61, 9.26, 21.41], [4.67, 1.64, 21.56], [5.13, 6.2, 21.7], [3.62, 4.25, 21.87], [0.0, 3.27, 22.5], [2.62, 7.94, 22.55], [1.63, 2.29, 23.16], [0.12, 0.37, 23.31], [0.54, 4.89, 23.46], [3.61, 6.58, 23.55], [0.99, 7.66, 23.67], [3.2, 9.31, 23.91], [2.69, 4.54, 23.9], [4.25, 2.57, 24.09], [2.7, 1.62, 24.8], [5.13, 6.3, 24.71], [1.06, 0.71, 25.42], [2.35, 8.01, 25.73], [2.14, 3.23, 25.73], [4.12, 4.93, 25.75], [1.49, 6.0, 25.77], [4.47, 7.65, 26.01], [5.19, 3.01, 26.14], [3.82, 1.17, 26.56], [5.13, 9.27, 26.75], [2.41, 4.77, 26.94], [1.13, 8.31, 27.66], [5.21, 6.27, 27.84], [0.78, 4.24, 27.78], [3.13, 5.96, 28.09], [2.39, 4.62, 52.56], [1.53, 3.06, 50.97], [2.39, 4.62, 49.37], [1.58, 3.06, 46.31], [2.45, 4.62, 44.71], [1.59, 3.06, 43.11], [2.45, 4.62, 39.96], [1.59, 3.06, 38.36], [2.45, 4.62, 36.77], [1.69, 3.06, 33.71], [2.54, 4.61, 32.11], [1.69, 3.05, 30.51], [2.39, 7.73, 52.56], [1.53, 6.17, 50.97], [2.39, 7.73, 49.37], [1.58, 6.18, 46.31], [2.45, 7.73, 44.71], [1.59, 6.18, 43.11], [2.45, 7.73, 39.96], [1.59, 6.17, 38.36], [2.45, 7.73, 36.77], [1.68, 6.17, 33.7], [2.53, 7.73, 32.1], [1.66, 6.17, 30.52], [5.01, 6.17, 52.56], [4.14, 4.62, 50.97], [5.0, 6.17, 49.37], [4.2, 4.62, 46.31], [5.06, 6.18, 44.71], [4.2, 4.62, 43.11], [5.06, 6.17, 39.96], [4.2, 4.62, 38.36], [5.06, 6.17, 36.77], [4.29, 4.61, 33.71], [5.15, 6.17, 32.12], [4.3, 4.6, 30.52], [2.39, 1.51, 52.56], [1.53, 9.29, 50.97], [2.39, 1.51, 49.37], [1.58, 9.29, 46.31], [2.45, 1.51, 44.71], [1.59, 9.29, 43.11], [2.45, 1.51, 39.96], [1.59, 9.28, 38.36], [2.45, 1.5, 36.77], [1.68, 9.28, 33.7], [2.55, 1.5, 32.11], [1.69, 9.29, 30.51], [5.01, 9.29, 52.56], [4.14, 7.73, 50.97], [5.0, 9.29, 49.37], [4.2, 7.73, 46.31], [5.06, 9.29, 44.71], [4.2, 7.73, 43.11], [5.06, 9.29, 39.96], [4.2, 7.73, 38.36], [5.06, 9.28, 36.77], [4.29, 7.73, 33.7], [5.16, 9.29, 32.1], [4.3, 7.72, 30.51], [5.01, 3.06, 52.56], [4.14, 1.51, 50.97], [5.0, 3.06, 49.37], [4.2, 1.51, 46.31], [5.06, 3.06, 44.71], [4.2, 1.51, 43.11], [5.06, 3.06, 39.96], [4.2, 1.51, 38.36], [5.06, 3.06, 36.77], [4.3, 1.5, 33.71], [5.16, 3.05, 32.11], [4.3, 1.5, 30.5]], "relaxed_positions_A": [[2.08, 7.22, 7.92], [4.45, 8.88, 8.32], [0.06, 6.87, 8.38], [4.15, 4.81, 8.45], [0.11, 3.84, 9.39], [2.82, 8.34, 9.12], [1.43, 2.61, 9.59], [0.03, 0.77, 9.96], [0.78, 5.46, 10.14], [3.72, 7.09, 10.34], [1.07, 8.14, 10.33], [3.08, 0.52, 10.38], [2.9, 5.06, 10.42], [4.17, 3.05, 10.7], [2.53, 2.13, 11.31], [0.09, 6.8, 11.42], [0.97, 1.17, 12.02], [2.53, 8.55, 12.19], [2.04, 3.78, 12.23], [4.24, 5.43, 12.45], [1.61, 6.51, 12.59], [4.68, 8.2, 12.66], [5.11, 3.38, 12.8], [3.6, 1.46, 12.95], [0.0, 0.48, 13.6], [2.61, 5.15, 13.6], [1.61, 8.84, 14.24], [0.1, 6.89, 14.41], [0.56, 2.11, 14.56], [3.62, 3.83, 14.7], [1.01, 4.83, 14.73], [3.17, 6.55, 14.87], [2.71, 1.77, 15.02], [4.22, 9.16, 15.19], [2.61, 8.18, 15.83], [0.0, 3.51, 15.83], [1.01, 7.2, 16.47], [2.52, 5.25, 16.64], [2.06, 0.48, 16.78], [4.22, 2.2, 16.93], [1.61, 3.19, 16.95], [4.67, 4.91, 17.1], [5.13, 0.14, 17.25], [3.62, 7.52, 17.41], [0.0, 6.54, 18.06], [2.61, 1.88, 18.06], [1.61, 5.57, 18.7], [0.1, 3.62, 18.87], [0.56, 8.18, 19.01], [3.62, 0.56, 19.16], [1.01, 1.56, 19.18], [3.17, 3.28, 19.33], [2.71, 7.84, 19.47], [4.22, 5.89, 19.64], [2.61, 4.91, 20.28], [0.0, 0.24, 20.28], [1.01, 3.93, 20.93], [2.52, 1.98, 21.09], [2.06, 6.54, 21.24], [4.22, 8.26, 21.39], [1.61, 9.26, 21.41], [4.67, 1.64, 21.56], [5.13, 6.2, 21.7], [3.62, 4.25, 21.87], [0.0, 3.27, 22.5], [2.61, 7.94, 22.54], [1.61, 2.28, 23.16], [0.09, 0.37, 23.31], [0.53, 4.9, 23.46], [3.61, 6.6, 23.56], [0.99, 7.65, 23.67], [3.18, 9.3, 23.86], [2.69, 4.56, 23.9], [4.23, 2.6, 24.06], [2.68, 1.65, 24.78], [5.16, 6.3, 24.71], [1.03, 0.7, 25.44], [2.38, 8.03, 25.67], [2.09, 3.26, 25.65], [4.15, 4.97, 25.76], [1.55, 5.96, 25.76], [4.52, 7.67, 26.02], [5.19, 3.02, 26.1], [3.77, 1.19, 26.38], [5.16, 9.26, 26.74], [2.46, 4.77, 26.92], [1.19, 8.23, 27.59], [5.26, 6.25, 27.8], [0.82, 4.24, 27.77], [3.16, 5.95, 28.1], [2.46, 4.61, 52.66], [1.6, 3.05, 51.06], [2.46, 4.61, 49.46], [1.65, 3.05, 46.4], [2.52, 4.61, 44.8], [1.66, 3.06, 43.2], [2.52, 4.61, 40.05], [1.66, 3.05, 38.46], [2.52, 4.61, 36.86], [1.68, 3.05, 33.73], [2.53, 4.6, 32.12], [1.68, 3.04, 30.52], [2.46, 7.72, 52.66], [1.6, 6.16, 51.06], [2.46, 7.72, 49.46], [1.65, 6.17, 46.4], [2.52, 7.72, 44.8], [1.66, 6.17, 43.2], [2.52, 7.72, 40.05], [1.66, 6.16, 38.46], [2.52, 7.72, 36.86], [1.67, 6.16, 33.72], [2.53, 7.72, 32.11], [1.66, 6.16, 30.52], [5.07, 6.17, 52.66], [4.21, 4.61, 51.06], [5.07, 6.17, 49.46], [4.27, 4.61, 46.4], [5.13, 6.17, 44.8], [4.27, 4.61, 43.2], [5.13, 6.16, 40.05], [4.27, 4.61, 38.46], [5.13, 6.16, 36.86], [4.28, 4.6, 33.73], [5.14, 6.16, 32.13], [4.29, 4.59, 30.54], [2.46, 1.5, 52.66], [1.6, 9.28, 51.06], [2.46, 1.5, 49.46], [1.65, 9.28, 46.4], [2.52, 1.5, 44.8], [1.66, 9.28, 43.2], [2.52, 1.5, 40.05], [1.66, 9.28, 38.46], [2.52, 1.5, 36.86], [1.67, 9.27, 33.72], [2.54, 1.49, 32.13], [1.68, 9.28, 30.52], [5.07, 9.28, 52.66], [4.21, 7.72, 51.06], [5.07, 9.28, 49.46], [4.27, 7.72, 46.4], [5.13, 9.28, 44.8], [4.27, 7.72, 43.2], [5.13, 9.28, 40.05], [4.27, 7.72, 38.46], [5.13, 9.28, 36.86], [4.28, 7.72, 33.72], [5.15, 9.27, 32.12], [4.29, 7.72, 30.52], [5.07, 3.05, 52.66], [4.21, 1.5, 51.06], [5.07, 3.05, 49.46], [4.27, 1.5, 46.4], [5.13, 3.05, 44.8], [4.27, 1.5, 43.2], [5.13, 3.05, 40.05], [4.27, 1.5, 38.46], [5.13, 3.05, 36.86], [4.29, 1.49, 33.73], [5.15, 3.04, 32.13], [4.29, 1.5, 30.52]], "largest_force_eV_per_A": 0.062}, "notes_on_the_results": {"warnings": ["Alone, the slab of YCrO₃ has states deep in its gap, as a face that isn't fully reconstructed does. Its bare levels, the dipole and the work may therefore be far from a real surface's, and so may the line-up where the crystals hardly bond.", "Alone, the slab of WS₂ has rearranged, moving an atom of S by 1.7 Å. Its bare levels are that slab's, and the work is measured against it."]}, "run_times": ["structure search with the learned potential PET-MAD and D3 (162 atoms): 272 s on 16 vCPUs (AMD EPYC).", "r²SCAN+rVV10 potentials and edges of a bulk crystal in our DFT code, 2 runs (6 to 20 atoms): 7 to 12 s each on 16 vCPUs (AMD EPYC).", "HSE06 band edges of a bulk crystal in our DFT code, 2 runs (6 to 20 atoms): 10 to 19 s each on 16 vCPUs (AMD EPYC).", "r²SCAN+rVV10 relaxation of a slab in our DFT code, 5 runs (72 to 162 atoms): 88 to 2,313 s each on 16 vCPUs (AMD EPYC, Intel Xeon).", "r²SCAN+rVV10 single point of a slab in our DFT code, 5 runs (72 to 162 atoms): 43 to 755 s each on 16 vCPUs (AMD EPYC, Intel Xeon)."]}